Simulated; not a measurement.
{"series": "Vacancies, alone or with a guest, diffusing along the coincidence interface of tetragonal MoSi2(110) with Ta-terminated WC-type TaN(0001)", "what_changes": "the moving element", "about": "These values are gathered from the members' own records, and the series may have further members that aren't given here. A pair of members is compared in the methods that have both. The methods disagree on it if two put it in opposite orders, each by more than any stated margin, and it's otherwise too close to tell if one is within that margin. Signs are counted likewise. A percentage is null where the mean size is within the margin. Agreement between methods doesn't show that they're right.", "quantities": [{"quantity": "migration barrier in the easiest direction, in eV", "methods_and_checks": ["r²SCAN forms and saddles in the DFT code, from a learned potential's search, with the other methods as single points on those structures, scaled to their own lattices. They're at 0 K, with one defect in a small periodic cell. Each migration barrier counts from the lowest state in its own cell, so an interface that binds the mover can have a higher one than the crystal and still carry more. A migration barrier leaves out the cost of forming the defect. Antisites weren't sought beside a guest, while one of the host's own defects stands for any small group that was found with that atom less or more. Guests weren't tried inside the liner or cap. This sort missed its lab check, of activation energies along wires' interfaces. Differences between liners or caps were off by 0.39 eV, or 128% of their measured size. Real liners and caps are often amorphous, and ours are crystals."], "members": [{"member": "B in place of Si, with one Si vacancy", "r²SCAN": 2.63, "PBEsol": 2.49, "RPBE": 2.36}, {"member": "C in place of Si, with one Si vacancy", "r²SCAN": 2.48, "PBEsol": 2.51, "RPBE": 2.3}, {"member": "Al in place of Si, with one Si vacancy", "r²SCAN": 2.05, "PBEsol": 2.06, "RPBE": 1.89}, {"member": "the Si vacancy", "r²SCAN": 1.24, "PBEsol": 1.22, "RPBE": 1.1}, {"member": "P in place of Si, with one Si vacancy", "r²SCAN": 1.97, "PBEsol": 1.98, "RPBE": 1.8}, {"member": "S in place of Si, with one Si vacancy", "note": "For S in place of Si, with one Si vacancy, at the interface: its highest hop along [-111] moves 4 atoms at once, by 8.0 Å in all, in a cell only 9.0 Å wide, so its barrier may depend on that width.", "r²SCAN": 2.52, "PBEsol": 2.21, "RPBE": 2.25}, {"member": "Cl in place of Si, with one Si vacancy", "note": "For Cl in place of Si, with one Si vacancy, at the interface: its highest hop along [-111] moves 4 atoms at once, by 6.9 Å in all, in a cell only 9.0 Å wide, so its barrier may depend on that width.", "r²SCAN": 3.0, "PBEsol": 2.65, "RPBE": 2.67}, {"member": "Cu in place of Si, with one Si vacancy", "r²SCAN": 1.87, "PBEsol": 1.81, "RPBE": 1.69}, {"member": "As in place of Si, with one Si vacancy", "r²SCAN": 1.9, "PBEsol": 1.83, "RPBE": 1.73}, {"member": "the Mo vacancy", "note": "At the interface its lowest form is Si on Mo and an empty site of Si, which in r²SCAN is 0.34 eV under the lowest listed one with no antisite.", "r²SCAN": 3.87, "PBEsol": 3.7, "RPBE": 3.56}, {"member": "Sb in place of Si, with one Si vacancy", "r²SCAN": 2.38, "PBEsol": 2.35, "RPBE": 2.25}], "agreement": {"margin": 0.05, "all methods": {"on_each_member's_sign": {"agree": 11, "disagree": 0}, "on_each_pair's_order": {"agree": 50, "disagree": 1, "too_close_to_tell": 4}}, "PBEsol against r²SCAN": {"on_each_member's_sign": {"agree": 11, "disagree": 0}, "on_each_pair's_order": {"agree": 51, "disagree": 1, "too_close_to_tell": 3}, "mean_difference": -0.1, "mean_absolute_difference_as_percent_of_the_mean_size": 4.6, "mean_absolute_difference_in_changes_between_members_as_percent_of_their_mean_size": 18.7}, "RPBE against r²SCAN": {"on_each_member's_sign": {"agree": 11, "disagree": 0}, "on_each_pair's_order": {"agree": 51, "disagree": 0, "too_close_to_tell": 4}, "mean_difference": -0.21, "mean_absolute_difference_as_percent_of_the_mean_size": 8.9, "mean_absolute_difference_in_changes_between_members_as_percent_of_their_mean_size": 10.4}}}, {"quantity": "segregation energy of the lowest state, in eV (negative where it's bound)", "methods_and_checks": ["r²SCAN forms and saddles in the DFT code, from a learned potential's search, with the other methods as single points on those structures, scaled to their own lattices. They're at 0 K, with one defect in a small periodic cell. Each migration barrier counts from the lowest state in its own cell, so an interface that binds the mover can have a higher one than the crystal and still carry more. A migration barrier leaves out the cost of forming the defect. Antisites weren't sought beside a guest, while one of the host's own defects stands for any small group that was found with that atom less or more. Guests weren't tried inside the liner or cap. This sort missed its lab check, of activation energies along wires' interfaces. Differences between liners or caps were off by 0.39 eV, or 128% of their measured size. Real liners and caps are often amorphous, and ours are crystals. The perfect crystal's energy, from which a segregation energy counts, is corrected to a cell of 432 sites, by a method's own change there, or else by that of r²SCAN (or RPBE, for RPBE+D4). In MoSi2 and WSi2 a defect's energy can converge slowly with the cell's size. So a weak binding's sign may differ at a lower coverage. "], "members": [{"member": "B in place of Si, with one Si vacancy", "r²SCAN": -2.62, "PBEsol": -2.32, "RPBE": -2.35}, {"member": "C in place of Si, with one Si vacancy", "r²SCAN": -2.84, "PBEsol": -2.73, "RPBE": -2.59}, {"member": "Al in place of Si, with one Si vacancy", "r²SCAN": -1.54, "PBEsol": -1.47, "RPBE": -1.38}, {"member": "the Si vacancy", "r²SCAN": -1.43, "PBEsol": -1.38, "RPBE": -1.3}, {"member": "P in place of Si, with one Si vacancy", "r²SCAN": -1.68, "PBEsol": -1.68, "RPBE": -1.58}, {"member": "S in place of Si, with one Si vacancy", "note": "For S in place of Si, with one Si vacancy, at the interface: its highest hop along [-111] moves 4 atoms at once, by 8.0 Å in all, in a cell only 9.0 Å wide, so its barrier may depend on that width.", "r²SCAN": -2.1, "PBEsol": -1.93, "RPBE": -1.94}, {"member": "Cl in place of Si, with one Si vacancy", "note": "For Cl in place of Si, with one Si vacancy, at the interface: its highest hop along [-111] moves 4 atoms at once, by 6.9 Å in all, in a cell only 9.0 Å wide, so its barrier may depend on that width.", "r²SCAN": -2.22, "PBEsol": -2.1, "RPBE": -1.97}, {"member": "Cu in place of Si, with one Si vacancy", "r²SCAN": -2.08, "PBEsol": -1.93, "RPBE": -1.84}, {"member": "As in place of Si, with one Si vacancy", "r²SCAN": -1.39, "PBEsol": -1.27, "RPBE": -1.22}, {"member": "the Mo vacancy", "note": "At the interface its lowest form is Si on Mo and an empty site of Si, which in r²SCAN is 0.34 eV under the lowest listed one with no antisite.", "r²SCAN": -2.39, "PBEsol": -2.12, "RPBE": -2.14}, {"member": "Sb in place of Si, with one Si vacancy", "r²SCAN": -1.44, "PBEsol": -1.45, "RPBE": -1.38}], "agreement": {"margin": 0.05, "all methods": {"on_each_member's_sign": {"agree": 11, "disagree": 0}, "on_each_pair's_order": {"agree": 48, "disagree": 0, "too_close_to_tell": 7}}, "PBEsol against r²SCAN": {"on_each_member's_sign": {"agree": 11, "disagree": 0}, "on_each_pair's_order": {"agree": 49, "disagree": 0, "too_close_to_tell": 6}, "mean_difference": 0.123, "mean_absolute_difference_as_percent_of_the_mean_size": 6.3, "mean_absolute_difference_in_changes_between_members_as_percent_of_their_mean_size": 19.0}, "RPBE against r²SCAN": {"on_each_member's_sign": {"agree": 11, "disagree": 0}, "on_each_pair's_order": {"agree": 49, "disagree": 0, "too_close_to_tell": 6}, "mean_difference": 0.185, "mean_absolute_difference_as_percent_of_the_mean_size": 9.4, "mean_absolute_difference_in_changes_between_members_as_percent_of_their_mean_size": 13.6}}}, {"quantity": "migration barrier in the easiest direction less the perfect crystal's, in eV", "methods_and_checks": ["r²SCAN forms and saddles in the DFT code, from a learned potential's search, with the other methods as single points on those structures, scaled to their own lattices. They're at 0 K, with one defect in a small periodic cell. Each migration barrier counts from the lowest state in its own cell, so an interface that binds the mover can have a higher one than the crystal and still carry more. A migration barrier leaves out the cost of forming the defect. Antisites weren't sought beside a guest, while one of the host's own defects stands for any small group that was found with that atom less or more. Guests weren't tried inside the liner or cap. This sort missed its lab check, of activation energies along wires' interfaces. Differences between liners or caps were off by 0.39 eV, or 128% of their measured size. Real liners and caps are often amorphous, and ours are crystals."], "members": [{"member": "B in place of Si, with one Si vacancy", "r²SCAN": 2.02, "PBEsol": 1.88, "RPBE": 1.81}, {"member": "C in place of Si, with one Si vacancy", "r²SCAN": 1.22, "PBEsol": 0.97, "RPBE": 0.94}, {"member": "Al in place of Si, with one Si vacancy", "r²SCAN": 1.44, "PBEsol": 1.44, "RPBE": 1.34}, {"member": "the Si vacancy", "r²SCAN": 0.66, "PBEsol": 0.64, "RPBE": 0.57}, {"member": "P in place of Si, with one Si vacancy", "r²SCAN": 1.11, "PBEsol": 1.15, "RPBE": 1.04}, {"member": "S in place of Si, with one Si vacancy", "note": "For S in place of Si, with one Si vacancy, at the interface: its highest hop along [-111] moves 4 atoms at once, by 8.0 Å in all, in a cell only 9.0 Å wide, so its barrier may depend on that width.", "r²SCAN": 1.37, "PBEsol": 1.09, "RPBE": 1.2}, {"member": "Cl in place of Si, with one Si vacancy", "note": "For Cl in place of Si, with one Si vacancy, at the interface: its highest hop along [-111] moves 4 atoms at once, by 6.9 Å in all, in a cell only 9.0 Å wide, so its barrier may depend on that width.", "r²SCAN": 1.48, "PBEsol": 1.24, "RPBE": 1.3}, {"member": "Cu in place of Si, with one Si vacancy", "r²SCAN": 1.28, "PBEsol": 1.3, "RPBE": 1.2}, {"member": "As in place of Si, with one Si vacancy", "r²SCAN": 0.99, "PBEsol": 0.91, "RPBE": 0.9}, {"member": "the Mo vacancy", "note": "At the interface its lowest form is Si on Mo and an empty site of Si, which in r²SCAN is 0.34 eV under the lowest listed one with no antisite.", "r²SCAN": -2.04, "PBEsol": -1.92, "RPBE": -1.77}, {"member": "Sb in place of Si, with one Si vacancy", "r²SCAN": 1.41, "PBEsol": 1.38, "RPBE": 1.36}], "agreement": {"margin": 0.05, "all methods": {"on_each_member's_sign": {"agree": 11, "disagree": 0}, "on_each_pair's_order": {"agree": 46, "disagree": 5, "too_close_to_tell": 4}}, "PBEsol against r²SCAN": {"on_each_member's_sign": {"agree": 11, "disagree": 0}, "on_each_pair's_order": {"agree": 47, "disagree": 5, "too_close_to_tell": 3}, "mean_difference": -0.0782, "mean_absolute_difference_as_percent_of_the_mean_size": 8.1, "mean_absolute_difference_in_changes_between_members_as_percent_of_their_mean_size": 16.7}, "RPBE against r²SCAN": {"on_each_member's_sign": {"agree": 11, "disagree": 0}, "on_each_pair's_order": {"agree": 48, "disagree": 2, "too_close_to_tell": 5}, "mean_difference": -0.0955, "mean_absolute_difference_as_percent_of_the_mean_size": 10.6, "mean_absolute_difference_in_changes_between_members_as_percent_of_their_mean_size": 15.2}}}, {"quantity": "activation energy of that mover's dilute flux in the easiest direction less the perfect crystal's, in eV (with the segregation energy counted)"}]}